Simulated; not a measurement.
{"series": "TiSi (FeB type) with any excess held in solution", "what_changes": "the composition", "about": "These values are gathered from the members' own records, and the series may have further members that aren't given here. A pair of members is compared in the methods that have both. The methods disagree on it if two put it in opposite orders, each by more than any stated margin, and it's otherwise too close to tell if one is within that margin. Signs are counted likewise. A percentage is null where the mean size is within the margin. Agreement between methods doesn't show that they're right.", "quantities": [{"quantity": "the activation energy for carrying Si through the bulk, in the direction where it's least, in eV", "methods_and_checks": ["Plane-wave DFT, on the structures of each member's meta-GGA, which began from a learned potential's search. PBEsol and RPBE are single points. An activation energy is the slope of the net transport's Arrhenius plot at 300 °C, with dilute defects in equilibrium, and includes their formation. In a compound a tracer's can be lower. This method missed its lab check. The main method differed from the measured values of 12 energies of vacancies' formation and migration by 12% on average; 5 elements' activation energies of self-diffusion by 3% on average; 5 elements' diffusion coefficients at high temperatures by a factor of 6.9 on average (all too low); 7 tracers' activation energies in compounds by 27% on average (5 too high); and 4 tracers' diffusion coefficients in compounds by a factor of 110 on average (all too low). Those are in Al, Co, Cu, Mo, MoSi2, Ni2Si, Ni3Al, NiAl, TiAl and W, and we found no firm value for Ru, Rh or Ir. Only the compounds' tracers were outside our limits. Compounds were taken as exactly stoichiometric, though a slight excess of one element can move their energies by more than these misses."], "members": [{"member": "0.2 at.% more Ti", "note": "It leaves out the Ti interstitial, which could be faster. For the Ti antisite with a vacancy: The search found other magnetic states, lower by up to 0.18 eV in r²SCAN. Their energies are used, but their structures weren't relaxed again. r²SCAN tends to overstate metals' magnetism.", "r²SCAN": 1.48, "PBEsol": 1.42, "RPBE": 1.26}, {"member": "stoichiometric", "note": "It leaves out the Ti interstitial, which could be faster. For the divacancy: One of its main hops, in some method, has a prefactor that is about a hundredfold or more from our hops' median. We haven't tested whether the harmonic approximation holds there, so what it carries may be far off.", "r²SCAN": 3.1, "PBEsol": 3.06, "RPBE": 2.76}, {"member": "0.2 at.% more Si", "note": "It leaves out the Ti interstitial, which could be faster. For the Si antisite with a vacancy: The potential's search left paths untried or unsettled that might be lower.", "r²SCAN": 2.67, "PBEsol": 2.97, "RPBE": 2.53}], "agreement": {"margin": 0.05, "all methods": {"on_each_member's_sign": {"agree": 3, "disagree": 0}, "on_each_pair's_order": {"agree": 3, "disagree": 0}}, "PBEsol against r²SCAN": {"on_each_member's_sign": {"agree": 3, "disagree": 0}, "on_each_pair's_order": {"agree": 3, "disagree": 0}, "mean_difference": 0.0667, "mean_absolute_difference_as_percent_of_the_mean_size": 5.5, "mean_absolute_difference_in_changes_between_members_as_percent_of_their_mean_size": 22.2}, "RPBE against r²SCAN": {"on_each_member's_sign": {"agree": 3, "disagree": 0}, "on_each_pair's_order": {"agree": 3, "disagree": 0}, "mean_difference": -0.233, "mean_absolute_difference_as_percent_of_the_mean_size": 9.7, "mean_absolute_difference_in_changes_between_members_as_percent_of_their_mean_size": 12.3}}}, {"quantity": "the activation energy for carrying Ti through the bulk, in the direction where it's least, in eV", "methods_and_checks": ["Plane-wave DFT, on the structures of each member's meta-GGA, which began from a learned potential's search. PBEsol and RPBE are single points. An activation energy is the slope of the net transport's Arrhenius plot at 300 °C, with dilute defects in equilibrium, and includes their formation. In a compound a tracer's can be lower. This method missed its lab check. The main method differed from the measured values of 12 energies of vacancies' formation and migration by 12% on average; 5 elements' activation energies of self-diffusion by 3% on average; 5 elements' diffusion coefficients at high temperatures by a factor of 6.9 on average (all too low); 7 tracers' activation energies in compounds by 27% on average (5 too high); and 4 tracers' diffusion coefficients in compounds by a factor of 110 on average (all too low). Those are in Al, Co, Cu, Mo, MoSi2, Ni2Si, Ni3Al, NiAl, TiAl and W, and we found no firm value for Ru, Rh or Ir. Only the compounds' tracers were outside our limits. Compounds were taken as exactly stoichiometric, though a slight excess of one element can move their energies by more than these misses."], "members": [{"member": "0.2 at.% more Ti", "note": "It leaves out the Ti interstitial, which could be faster. For the Ti antisite with a vacancy: The search found other magnetic states, lower by up to 0.18 eV in r²SCAN. Their energies are used, but their structures weren't relaxed again. r²SCAN tends to overstate metals' magnetism.", "r²SCAN": 1.56, "PBEsol": 1.36, "RPBE": 1.33}, {"member": "stoichiometric", "note": "It leaves out the Ti interstitial, which could be faster. For the divacancy: One of its main hops, in some method, has a prefactor that is about a hundredfold or more from our hops' median. We haven't tested whether the harmonic approximation holds there, so what it carries may be far off.", "r²SCAN": 5.13, "PBEsol": 5.21, "RPBE": 4.68}, {"member": "0.2 at.% more Si", "note": "It leaves out the Ti interstitial, which could be faster. For the Si antisite with a vacancy: The potential's search left paths untried or unsettled that might be lower.", "r²SCAN": 2.67, "PBEsol": 2.97, "RPBE": 2.53}], "agreement": {"margin": 0.05, "all methods": {"on_each_member's_sign": {"agree": 3, "disagree": 0}, "on_each_pair's_order": {"agree": 3, "disagree": 0}}, "PBEsol against r²SCAN": {"on_each_member's_sign": {"agree": 3, "disagree": 0}, "on_each_pair's_order": {"agree": 3, "disagree": 0}, "mean_difference": 0.06, "mean_absolute_difference_as_percent_of_the_mean_size": 6.2, "mean_absolute_difference_in_changes_between_members_as_percent_of_their_mean_size": 14.0}, "RPBE against r²SCAN": {"on_each_member's_sign": {"agree": 3, "disagree": 0}, "on_each_pair's_order": {"agree": 3, "disagree": 0}, "mean_difference": -0.273, "mean_absolute_difference_as_percent_of_the_mean_size": 8.8, "mean_absolute_difference_in_changes_between_members_as_percent_of_their_mean_size": 8.7}}}, {"quantity": "the activation energy for carrying whole formula units through the bulk, in the direction where it's least, in eV", "methods_and_checks": ["Plane-wave DFT, on the structures of each member's meta-GGA, which began from a learned potential's search. PBEsol and RPBE are single points. An activation energy is the slope of the net transport's Arrhenius plot at 300 °C, with dilute defects in equilibrium, and includes their formation. In a compound a tracer's can be lower. This method missed its lab check. The main method differed from the measured values of 12 energies of vacancies' formation and migration by 12% on average; 5 elements' activation energies of self-diffusion by 3% on average; 5 elements' diffusion coefficients at high temperatures by a factor of 6.9 on average (all too low); 7 tracers' activation energies in compounds by 27% on average (5 too high); and 4 tracers' diffusion coefficients in compounds by a factor of 110 on average (all too low). Those are in Al, Co, Cu, Mo, MoSi2, Ni2Si, Ni3Al, NiAl, TiAl and W, and we found no firm value for Ru, Rh or Ir. Only the compounds' tracers were outside our limits. Compounds were taken as exactly stoichiometric, though a slight excess of one element can move their energies by more than these misses."], "members": [{"member": "0.2 at.% more Ti", "note": "It leaves out the Ti interstitial, which could be faster. For the Ti antisite with a vacancy: The search found other magnetic states, lower by up to 0.18 eV in r²SCAN. Their energies are used, but their structures weren't relaxed again. r²SCAN tends to overstate metals' magnetism.", "r²SCAN": 1.56, "PBEsol": 1.37, "RPBE": 1.33}, {"member": "stoichiometric", "note": "It leaves out the Ti interstitial, which could be faster. For the divacancy: One of its main hops, in some method, has a prefactor that is about a hundredfold or more from our hops' median. We haven't tested whether the harmonic approximation holds there, so what it carries may be far off.", "r²SCAN": 5.13, "PBEsol": 5.21, "RPBE": 4.68}, {"member": "0.2 at.% more Si", "note": "It leaves out the Ti interstitial, which could be faster. For the Si antisite with a vacancy: The potential's search left paths untried or unsettled that might be lower.", "r²SCAN": 3.51, "PBEsol": 3.8, "RPBE": 3.31}], "agreement": {"margin": 0.05, "all methods": {"on_each_member's_sign": {"agree": 3, "disagree": 0}, "on_each_pair's_order": {"agree": 3, "disagree": 0}}, "PBEsol against r²SCAN": {"on_each_member's_sign": {"agree": 3, "disagree": 0}, "on_each_pair's_order": {"agree": 3, "disagree": 0}, "mean_difference": 0.06, "mean_absolute_difference_as_percent_of_the_mean_size": 5.5, "mean_absolute_difference_in_changes_between_members_as_percent_of_their_mean_size": 13.4}, "RPBE against r²SCAN": {"on_each_member's_sign": {"agree": 3, "disagree": 0}, "on_each_pair's_order": {"agree": 3, "disagree": 0}, "mean_difference": -0.293, "mean_absolute_difference_as_percent_of_the_mean_size": 8.6, "mean_absolute_difference_in_changes_between_members_as_percent_of_their_mean_size": 7.0}}}]}